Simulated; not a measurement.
{"formula": "Sr3CaPtO6", "space_group": "R-3c", "property": "infrared spectrum", "method": {"name": "r²SCAN, from the harmonic vibrations at Γ and the Born charges", "program": "dft", "known_error": "In our tests of r²SCAN on 200 measured infrared and Raman lines of 41 crystals, half of the frequencies were within 1.6% and nine in ten within 7%, soft ones worst, but no intensity was compared with a measurement."}, "notes": ["By symmetry, the optical modes are 4A1g + 10Eg, seen in Raman spectra alone; 6A2u + 11Eu, seen in infrared spectra alone; and 5A1u + 6A2g, seen in neither.", "Only a few kinds of bond are examined in naming a mode's motion, so it may also stretch others.", "The lines are at their harmonic, transverse frequencies. Stability away from Γ wasn't calculated. Intensities are areas, averaged over directions and for a mole of the formula as it's written. A relative one has the largest as 100, and is null where symmetry forbids the line. Brackets give the direction of the field that is absorbed. Only the main shares of the kinetic energy are given.", "The values leave out spin–orbit coupling.", "The remaining notes are on the crystal's structure and ground state.", "In our tests on compounds of Rh, Ir, Pd, Pt or Au with oxygen or a halogen, the gap in r²SCAN was typically 30 to 50% narrower than HSE06's, which may itself be too wide."], "caution": "Some of these results are doubtful; see the notes after them.", "values": {"infrared_active_lines": 17, "strongest_line_cm-1": 403, "its_intensity_km_per_mol": 1175, "total_intensity_km_per_mol": 6260, "highest_polar_longitudinal_frequency_cm-1": 612, "lines": [{"frequency_cm-1": 114, "symmetry": "A1g", "relative_intensity": null, "raman_active": true, "kinetic_energy": "Sr 100%"}, {"frequency_cm-1": 116, "symmetry": "Eu (⊥ c)", "relative_intensity": 3, "raman_active": false, "kinetic_energy": "Sr 83%"}, {"frequency_cm-1": 117, "symmetry": "Eg", "relative_intensity": null, "raman_active": true, "kinetic_energy": "Sr 86%"}, {"frequency_cm-1": 119, "symmetry": "A2g", "relative_intensity": null, "raman_active": false, "kinetic_energy": "Sr 98%"}, {"frequency_cm-1": 124, "symmetry": "A2u (∥ c)", "relative_intensity": 4, "raman_active": false, "kinetic_energy": "Sr 82%"}, {"frequency_cm-1": 126, "symmetry": "Eu (⊥ c)", "relative_intensity": 0, "raman_active": false, "kinetic_energy": "Pt 62%, Sr 22%, O 15%", "motion": "shifts PtO₆ groups"}, {"frequency_cm-1": 127, "symmetry": "Eg", "relative_intensity": null, "raman_active": true, "kinetic_energy": "Sr 68%, Ca 20%"}, {"frequency_cm-1": 135, "symmetry": "A2u (∥ c)", "relative_intensity": 12, "raman_active": false, "kinetic_energy": "Sr 70%, Pt 20%"}, {"frequency_cm-1": 146, "symmetry": "Eu (⊥ c)", "relative_intensity": 48, "raman_active": false, "kinetic_energy": "Sr 50%, Pt 38%"}, {"frequency_cm-1": 152, "symmetry": "A1u", "relative_intensity": null, "raman_active": false, "kinetic_energy": "Pt 51%, Sr 40%"}, {"frequency_cm-1": 160, "symmetry": "Eg", "relative_intensity": null, "raman_active": true, "kinetic_energy": "Sr 92%"}, {"frequency_cm-1": 169, "symmetry": "A2g", "relative_intensity": null, "raman_active": false, "kinetic_energy": "Sr 87%"}, {"frequency_cm-1": 169, "symmetry": "A1u", "relative_intensity": null, "raman_active": false, "kinetic_energy": "Sr 60%, Pt 33%"}, {"frequency_cm-1": 181, "symmetry": "Eu (⊥ c)", "relative_intensity": 25, "raman_active": false, "kinetic_energy": "Sr 86%"}, {"frequency_cm-1": 194, "symmetry": "A2g", "relative_intensity": null, "raman_active": false, "kinetic_energy": "O 94%", "motion": "turns PtO₆ groups"}, {"frequency_cm-1": 218, "symmetry": "A1g", "relative_intensity": null, "raman_active": true, "kinetic_energy": "O 100%", "motion": "turns PtO₆ groups"}, {"frequency_cm-1": 220, "symmetry": "Eg", "relative_intensity": null, "raman_active": true, "kinetic_energy": "Sr 50%, O 33%, Ca 17%"}, {"frequency_cm-1": 233, "symmetry": "Eu (⊥ c)", "relative_intensity": 1, "raman_active": false, "kinetic_energy": "Ca 76%"}, {"frequency_cm-1": 261, "symmetry": "Eg", "relative_intensity": null, "raman_active": true, "kinetic_energy": "O 93%", "motion": "turns PtO₆ groups"}, {"frequency_cm-1": 269, "symmetry": "A2u (∥ c)", "relative_intensity": 0, "raman_active": false, "kinetic_energy": "O 98%", "motion": "bends PtO₆ groups"}, {"frequency_cm-1": 277, "symmetry": "A2g", "relative_intensity": null, "raman_active": false, "kinetic_energy": "Ca 50%, O 40%"}, {"frequency_cm-1": 295, "symmetry": "A2u (∥ c)", "relative_intensity": 24, "raman_active": false, "kinetic_energy": "Ca 67%, O 18%"}, {"frequency_cm-1": 307, "symmetry": "Eg", "relative_intensity": null, "raman_active": true, "kinetic_energy": "O 69%, Ca 30%"}, {"frequency_cm-1": 308, "symmetry": "A1u", "relative_intensity": null, "raman_active": false, "kinetic_energy": "O 99%", "motion": "bends PtO₆ groups"}, {"frequency_cm-1": 317, "symmetry": "Eu (⊥ c)", "relative_intensity": 23, "raman_active": false, "kinetic_energy": "O 88%", "motion": "bends PtO₆ groups"}, {"frequency_cm-1": 346, "symmetry": "Eu (⊥ c)", "relative_intensity": 14, "raman_active": false, "kinetic_energy": "O 93%", "motion": "bends PtO₆ groups"}, {"frequency_cm-1": 352, "symmetry": "Eg", "relative_intensity": null, "raman_active": true, "kinetic_energy": "O 84%", "motion": "bends PtO₆ groups"}, {"frequency_cm-1": 366, "symmetry": "Eg", "relative_intensity": null, "raman_active": true, "kinetic_energy": "O 99%", "motion": "bends PtO₆ groups"}, {"frequency_cm-1": 373, "symmetry": "Eu (⊥ c)", "relative_intensity": 1, "raman_active": false, "kinetic_energy": "O 98%", "motion": "bends PtO₆ groups"}, {"frequency_cm-1": 401, "symmetry": "A2g", "relative_intensity": null, "raman_active": false, "kinetic_energy": "O 58%, Ca 41%", "motion": "bends PtO₆ groups"}, {"frequency_cm-1": 403, "symmetry": "A2u (∥ c)", "relative_intensity": 100, "raman_active": false, "kinetic_energy": "O 77%, Ca 16%", "motion": "bends PtO₆ groups"}, {"frequency_cm-1": 405, "symmetry": "Eu (⊥ c)", "relative_intensity": 25, "raman_active": false, "kinetic_energy": "O 92%", "motion": "bends PtO₆ groups"}, {"frequency_cm-1": 433, "symmetry": "A1g", "relative_intensity": null, "raman_active": true, "kinetic_energy": "O 100%", "motion": "bends PtO₆ groups"}, {"frequency_cm-1": 468, "symmetry": "A1u", "relative_intensity": null, "raman_active": false, "kinetic_energy": "O 93%", "motion": "bends PtO₆ groups"}, {"frequency_cm-1": 483, "symmetry": "A2u (∥ c)", "relative_intensity": 69, "raman_active": false, "kinetic_energy": "O 83%", "motion": "stretches Pt–O antisymmetrically"}, {"frequency_cm-1": 492, "symmetry": "Eu (⊥ c)", "relative_intensity": 95, "raman_active": false, "kinetic_energy": "O 85%", "motion": "stretches Pt–O antisymmetrically"}, {"frequency_cm-1": 522, "symmetry": "A1u", "relative_intensity": null, "raman_active": false, "kinetic_energy": "O 92%", "motion": "stretches Pt–O antisymmetrically"}, {"frequency_cm-1": 533, "symmetry": "Eu (⊥ c)", "relative_intensity": 89, "raman_active": false, "kinetic_energy": "O 89%", "motion": "stretches Pt–O antisymmetrically"}, {"frequency_cm-1": 560, "symmetry": "Eg", "relative_intensity": null, "raman_active": true, "kinetic_energy": "O 100%", "motion": "stretches Pt–O antisymmetrically"}, {"frequency_cm-1": 572, "symmetry": "Eg", "relative_intensity": null, "raman_active": true, "kinetic_energy": "O 99%", "motion": "stretches Pt–O antisymmetrically"}, {"frequency_cm-1": 585, "symmetry": "A2g", "relative_intensity": null, "raman_active": false, "kinetic_energy": "O 99%", "motion": "stretches Pt–O symmetrically"}, {"frequency_cm-1": 595, "symmetry": "A1g", "relative_intensity": null, "raman_active": true, "kinetic_energy": "O 100%", "motion": "stretches Pt–O symmetrically"}]}, "structure": {"cell": {"a": 9.733, "c": 11.504}, "sites": [["Sr", "18e", 0.3652, 0, 0.25], ["Ca", "6a", 0, 0, 0.25], ["Pt", "6b", 0, 0, 0], ["O", "36f", 0.0242, 0.1802, 0.3938]], "relaxed_in": "r²SCAN", "starting_structure": "a guess, made by putting other elements into another crystal's structure, and relaxing or resizing it with learned potentials"}, "ground_state": {"method": "r²SCAN", "program": "dft", "energy_above_hull_meV_per_atom": 0, "magnetic_order": "none"}, "notes_on_the_results": {"notes": ["The second strongest line, at 492 cm⁻¹, is 95% as strong as the strongest, so a small error could make them change places.", "The Born charges, as means over directions and each element's atoms, are 2.62 for Sr, 2.27 for Ca, 2.05 for Pt and −2.03 for O. A line's dipole needn't follow from the mean Born charges, since their principal values run from 2.14 to 3.11 for Sr, from 1.54 to 3.72 for Ca and from −3.01 to −1.48 for O."]}, "run_times": {"this_property": ["r²SCAN DFPT Γ-point phonons, permittivity and Born charges with their ground state (22 atoms, 54 k-points, further k-points of its own for the field's response): 50 s on 16 vCPUs (AMD EPYC)."]}}